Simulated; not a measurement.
{"series": "Wet etching by F⁻ with NH₄⁺, with 3 further water molecules: Si(SiH₃)–SiH₃, with OH or F on the centre", "what_changes": "the number of F groups on the centre", "about": "These values are gathered from the members' own records, and the series may have further members that aren't given here. A pair of members is compared in the methods that have both. The methods disagree on it if two put it in opposite orders, each by more than any stated margin, and it's otherwise too close to tell if one is within that margin. Signs are counted likewise. A percentage is null where the mean size is within the margin. Agreement between methods doesn't show that they're right.", "quantities": [{"quantity": "the free-energy barrier at 25 °C, in kJ/mol, as the largest rise from the separate reactants, their complex or an intermediate", "methods_and_checks": ["Each cluster is a free molecule, whose name gives the bond that breaks after a dash, or as atoms 1 and 2 of its SMILES, and one step's rate isn't a film's etch rate. The functionals' values are def2-TZVPD single points by PySCF 2.15.1, in SMD water unless another continuum is named, on B3LYP-D4's structures, which a learned potential proposed, and with B3LYP-D4's vibrations. Any CCSD(T) is Psi4 1.11's DLPNO, with MP2's correction to the basis limit and ωB97M-V's solvation. The separate reactants are the cluster alone, and the etchant with its waters, each at 1 mol/L but for water, which is pure. Every method's barrier is along the path whose top is the lowest found by ωB97M-V, though it may start from a minimum beside that path, and every method's highest free energy is on that same path, which needn't be the lowest by the other methods. These calculations missed their check against measurements. ωB97M-V's barriers are 13 kJ/mol (17%) off on average for molecules in water, and order 49 of 53 clearly different pairs rightly, but its differences are about as far off as the measured ones are large. Against films' etch rates it's 27 kJ/mol (30%) off for Si, Ge and their compounds, and 44 (54%) too low for metals' oxides. It orders only 24 of 35 clear pairs of films rightly, and wrongly makes nitride faster than silica in dilute HF, and Ge slower than Si in H₂O₂.", "The etchant's parts start together, and the cost of bringing them together from a dilute bath is left out."], "members": [{"member": "Si(SiH₃)(OH)₂–SiH₃", "note": "Associative. Its zero leaves out the coming together of F⁻ and NH₄⁺ from a dilute bath, whose free energy is −6 kJ/mol by ωB97M-V at 1 mol/L, from three waters round each.", "ωB97M-V": 52.3, "PBE0-D3(BJ)": 56.3, "r²SCAN-D4": 55.5, "LC-ωPBE-D3(BJ)": 77.1, "ωB97M-V in C-PCM": 43.2}, {"member": "Si(SiH₃)F₂–SiH₃", "note": "Associative. Its zero leaves out the coming together of F⁻ and NH₄⁺ from a dilute bath, whose free energy is −6 kJ/mol by ωB97M-V at 1 mol/L, from three waters round each.", "ωB97M-V": 61.5, "PBE0-D3(BJ)": 73.1, "r²SCAN-D4": 63.8, "LC-ωPBE-D3(BJ)": 87.7, "CCSD(T)": 72.0, "ωB97M-V in C-PCM": 60.1}], "agreement": {"margin": 4.0, "all methods": {"on_each_member's_sign": {"agree": 2, "disagree": 0}, "on_each_pair's_order": {"agree": 1, "disagree": 0}}, "PBE0-D3(BJ) against ωB97M-V": {"on_each_member's_sign": {"agree": 2, "disagree": 0}, "on_each_pair's_order": {"agree": 1, "disagree": 0}, "mean_difference": 7.8, "mean_absolute_difference_as_percent_of_the_mean_size": 13.7, "mean_absolute_difference_in_changes_between_members_as_percent_of_their_mean_size": 82.6}, "r²SCAN-D4 against ωB97M-V": {"on_each_member's_sign": {"agree": 2, "disagree": 0}, "on_each_pair's_order": {"agree": 1, "disagree": 0}, "mean_difference": 2.75, "mean_absolute_difference_as_percent_of_the_mean_size": 4.8, "mean_absolute_difference_in_changes_between_members_as_percent_of_their_mean_size": 9.8}, "LC-ωPBE-D3(BJ) against ωB97M-V": {"on_each_member's_sign": {"agree": 2, "disagree": 0}, "on_each_pair's_order": {"agree": 1, "disagree": 0}, "mean_difference": 25.5, "mean_absolute_difference_as_percent_of_the_mean_size": 44.8, "mean_absolute_difference_in_changes_between_members_as_percent_of_their_mean_size": 15.2}, "ωB97M-V in C-PCM against ωB97M-V": {"on_each_member's_sign": {"agree": 2, "disagree": 0}, "on_each_pair's_order": {"agree": 1, "disagree": 0}, "mean_difference": -5.25, "mean_absolute_difference_as_percent_of_the_mean_size": 9.2, "mean_absolute_difference_in_changes_between_members_as_percent_of_their_mean_size": 83.7}}}, {"quantity": "the path's highest free energy above the separate reactants at 25 °C, in kJ/mol", "methods_and_checks": ["Each cluster is a free molecule, whose name gives the bond that breaks after a dash, or as atoms 1 and 2 of its SMILES, and one step's rate isn't a film's etch rate. The functionals' values are def2-TZVPD single points by PySCF 2.15.1, in SMD water unless another continuum is named, on B3LYP-D4's structures, which a learned potential proposed, and with B3LYP-D4's vibrations. Any CCSD(T) is Psi4 1.11's DLPNO, with MP2's correction to the basis limit and ωB97M-V's solvation. The separate reactants are the cluster alone, and the etchant with its waters, each at 1 mol/L but for water, which is pure. Every method's barrier is along the path whose top is the lowest found by ωB97M-V, though it may start from a minimum beside that path, and every method's highest free energy is on that same path, which needn't be the lowest by the other methods. These calculations missed their check against measurements. ωB97M-V's barriers are 13 kJ/mol (17%) off on average for molecules in water, and order 49 of 53 clearly different pairs rightly, but its differences are about as far off as the measured ones are large. Against films' etch rates it's 27 kJ/mol (30%) off for Si, Ge and their compounds, and 44 (54%) too low for metals' oxides. It orders only 24 of 35 clear pairs of films rightly, and wrongly makes nitride faster than silica in dilute HF, and Ge slower than Si in H₂O₂.", "The etchant's parts start together, and the cost of bringing them together from a dilute bath is left out."], "members": [{"member": "Si(SiH₃)(OH)₂–SiH₃", "ωB97M-V": 52.3, "PBE0-D3(BJ)": 56.3, "r²SCAN-D4": 55.5, "LC-ωPBE-D3(BJ)": 77.1, "ωB97M-V in C-PCM": 43.2}, {"member": "Si(SiH₃)F₂–SiH₃", "ωB97M-V": 59.6, "PBE0-D3(BJ)": 73.1, "r²SCAN-D4": 63.8, "LC-ωPBE-D3(BJ)": 87.7, "CCSD(T)": 72.0, "ωB97M-V in C-PCM": 54.1}], "agreement": {"margin": 4.0, "all methods": {"on_each_member's_sign": {"agree": 2, "disagree": 0}, "on_each_pair's_order": {"agree": 1, "disagree": 0}}, "PBE0-D3(BJ) against ωB97M-V": {"on_each_member's_sign": {"agree": 2, "disagree": 0}, "on_each_pair's_order": {"agree": 1, "disagree": 0}, "mean_difference": 8.75, "mean_absolute_difference_as_percent_of_the_mean_size": 15.6, "mean_absolute_difference_in_changes_between_members_as_percent_of_their_mean_size": 130.1}, "r²SCAN-D4 against ωB97M-V": {"on_each_member's_sign": {"agree": 2, "disagree": 0}, "on_each_pair's_order": {"agree": 1, "disagree": 0}, "mean_difference": 3.7, "mean_absolute_difference_as_percent_of_the_mean_size": 6.6, "mean_absolute_difference_in_changes_between_members_as_percent_of_their_mean_size": 13.7}, "LC-ωPBE-D3(BJ) against ωB97M-V": {"on_each_member's_sign": {"agree": 2, "disagree": 0}, "on_each_pair's_order": {"agree": 1, "disagree": 0}, "mean_difference": 26.4, "mean_absolute_difference_as_percent_of_the_mean_size": 47.3, "mean_absolute_difference_in_changes_between_members_as_percent_of_their_mean_size": 45.2}, "ωB97M-V in C-PCM against ωB97M-V": {"on_each_member's_sign": {"agree": 2, "disagree": 0}, "on_each_pair's_order": {"agree": 1, "disagree": 0}, "mean_difference": -7.3, "mean_absolute_difference_as_percent_of_the_mean_size": 13.0, "mean_absolute_difference_in_changes_between_members_as_percent_of_their_mean_size": 49.3}}}]}